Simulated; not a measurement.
{"formula": "CrNbTe5", "space_group": "P2_1/m", "property": "altermagnetism and spin splitting", "method": {"name": "r²SCAN+rVV10", "program": "dft", "known_error": "Its classing of a given order agreed with a second analysis for all 137 antiferromagnets in our tests, so it is as sure as the calculated order and structure."}, "notes": ["These values belong to the calculated collinear order, which may well not be the real one, and another order would have others.", "The values leave out spin–orbit coupling.", "The remaining notes are on the crystal's structure and ground state.", "r²SCAN+rVV10 can give a metal moments that are too large, or that the real one lacks, and can choose the wrong order."], "caution": "The crystal's structure or ground state is in some doubt; see the notes after the results.", "structure": {"cell": {"a": 9.992, "b": 3.766, "c": 11.354, "beta": 115.48}, "sites": [["Cr", "2e", 0.0705, 0.25, 0.388], ["Nb", "2e", 0.7654, 0.25, 0.8723], ["Te", "2e", 0.022, 0.25, 0.1335], ["Te", "2e", 0.1385, 0.25, 0.646], ["Te", "2e", 0.3277, 0.25, 0.9851], ["Te", "2e", 0.4693, 0.25, 0.2544], ["Te", "2e", 0.7236, 0.25, 0.5951]], "relaxed_in": "r²SCAN+rVV10", "starting_structure": "a guess, made by putting other elements into another crystal's structure, and relaxing or resizing it with learned potentials"}, "values": {"is_altermagnet": false, "largest_spin_moment_within_a_sphere_μB": 3.09}, "ground_state": {"method": "r²SCAN+rVV10", "program": "dft", "energy_above_hull_meV_per_atom": 3, "magnetic_order": "antiferromagnetic"}, "notes_on_the_results": {"notes": ["In the calculated order, spins are parallel out to 8.06 Å, and opposed in all of the Cr–Cr pairs at 8.51 Å and in none at 9.66 Å. The real crystal's pattern can be another.", "It isn't an altermagnet, since a translation takes one spin's atoms to the other's, which makes the two spins' bands the same at every k-point. None of the orders that were searched is one.", "The remaining notes are on the crystal's structure and ground state.", "The ground state's bands, in r²SCAN+rVV10, touch or overlap only slightly, and that functional can close a real gap."]}}